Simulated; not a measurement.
{"formula": "Ba4YIr3O12", "space_group": "C2/m", "property": "orbital make-up of the electronic states", "method": {"name": "r²SCAN, with Löwdin's projections of the states", "program": "our DFT code", "known_error": "In our tests on 61 crystals, our DFT code and VASP agreed within 0.05 eV on a centre and 1 point on a share nine times in ten, but another choice of orbitals often changes a share by 10 to 60% of itself, and typically moves a centre by 0.1 eV, or by 0.3 for an early metal's d and 0.7 for a metal's p."}, "notes": ["Our DFT code projects the states on free atoms' orbitals, made orthogonal by Löwdin's method, and our own script averages over energy, so counts and shares are approximate.", "A shell's centre is the mean energy of the middle 80% of its filled states, over all its element's atoms, and its marks are the means around their 10% and 90% points. Its count includes its share of the bonds, so a formally empty shell has one too.", "What a shell has below the lowest energy that is counted, as in the 2s bands of N, O and F, is left out, so its count can be short.", "Energies are from the valence-band top, and states are counted down to −12 eV, or −17 for Ba 5p. A shell may have gaps between its marks, so its centre is a mean and needn't be a level. Weight in a distant band can pull a mark far out, and the centre too.", "The shares of the highest filled and the lowest empty state are means over any states that are degenerate with them. Those within 0.3 eV can differ, since a flatter band nearby can outweigh that state.", "The rest of the states lies in shells that aren't named, such as most elements' outer s, or in no orbital, as between the atoms. Most metals' empty p shells aren't projected on, so their neighbours' counts and shares take in part of that weight.", "The empty d shell of Ba is projected on for the shares, and not for the counts.", "The d shells of Ba and Y are wide enough to take in part of the neighbours' states, so their weight in the filled states can be too high.", "These states are calculated without spin–orbit coupling, which would split Ba 5p and Ir 5d, and could mix or swap the make-up of the band edges.", "The remaining notes are on the crystal's structure and ground state.", "The ground state's two gaps alone don't show whether spin–orbit coupling has inverted the bands.", "The magnetic orders were compared without spin–orbit coupling, which is strong on Ir, and can change which is lowest.", "r²SCAN can choose the wrong magnetic order, or give one to a crystal that really has none."], "caution": "The crystal's structure or ground state is in some doubt; see the notes after the results.", "structure": {"cell": {"a": 10.121, "b": 5.928, "c": 10.431, "beta": 110.66}, "sites": [["Ba", "4i", 0.1278, 0, 0.3859], ["Ba", "4i", 0.2833, 0, 0.8586], ["Y", "2a", 0, 0, 0], ["Ir", "2d", 0, 0.5, 0.5], ["Ir", "4i", 0.4217, 0, 0.2421], ["O", "4i", 0.2286, 0, 0.1189], ["O", "4i", 0.3798, 0, 0.6186], ["O", "8j", 0.0321, 0.2613, 0.8645], ["O", "8j", 0.1153, 0.2608, 0.6315]], "relaxed_in": "r²SCAN", "starting_structure": "a guess, made by putting other elements into another crystal's structure, and relaxing or resizing it with learned potentials"}, "values": {"filled_shells": {"Ba 5p": {"electrons_per_atom": 5.9, "centre_eV": -12.28, "lower_mark_eV": -12.6, "upper_mark_eV": -11.5}, "Y 4d": {"electrons_per_atom": 1.3, "centre_eV": -3.79, "lower_mark_eV": -6.4, "upper_mark_eV": -1.2}, "Ir 5d": {"electrons_per_atom": 6.6, "centre_eV": -4.19, "lower_mark_eV": -7.0, "upper_mark_eV": -0.4}, "O 2p": {"electrons_per_atom": 5.0, "centre_eV": -3.75, "lower_mark_eV": -6.4, "upper_mark_eV": -1.5}}, "shares_within_0.3_eV_of_the_valence_band_top_percent": {"Ir 5d": 49, "O 2p": 44, "Ba 5d": 4, "Y 4d": 1, "the rest": 2}, "shares_within_0.3_eV_of_the_conduction_band_bottom_percent": {"Ir 5d": 51, "O 2p": 43, "Ba 5d": 3, "Y 4d": 1, "the rest": 2}, "shares_of_the_highest_filled_state_percent": {"Ir 5d": 49, "O 2p": 46, "Ba 5d": 3, "the rest": 2}, "shares_of_the_lowest_empty_state_percent": {"Ir 5d": 52, "O 2p": 39, "Ba 5d": 4, "Y 4d": 2, "the rest": 3}}, "ground_state": {"method": "r²SCAN", "program": "our DFT code", "energy_above_hull_meV_per_atom": 0, "magnetic_order": "antiferromagnetic"}, "notes_on_the_results": {"notes": ["The highest energy at which Ba 5p holds most of the states is −11.94 eV, and the next band begins 3.80 eV above that.", "The remaining notes are on the crystal's structure and ground state.", "Without a U, the gap in r²SCAN of a compound with moments on an open d shell can be several times too narrow."]}, "run_times": {"this_property": ["Our DFT code, r²SCAN single point with density of states, 2 runs (20 atoms, 8×8×8 k-mesh, 12×12×12 k-mesh for the density of states, spin-polarised): 8.4 to 10 min each on 16 vCPUs (AMD EPYC).", "Of these, the runs added for the analysis of the shells (methods run: r²SCAN) used 2.2 vCPU-hours.", "Of these, the runs added for the analysis of the band edges (methods run: r²SCAN) used 2.7 vCPU-hours.", "A calculation may also rest on runs that weren't added for it."]}}